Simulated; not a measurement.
{"material": "P6₃/mmc AlTi₄N₃(0001) on Fm-3m Ba₂MgWO₆(111)", "family": "metals on semiconductors and insulators", "design": {"substrate": "Ba2MgWO6", "film": "AlTi4N3", "fit": 1}, "method": "One abrupt interface between two stoichiometric slabs in vacuum, at 0 K, with the film strained to the substrate. Indices are on the axes of each space group's standard setting. Each crystal was relaxed beforehand in r²SCAN+rVV10 in VASP. The learned potential PET-MAD ranked its faces and endings, and with D3 chose the arrangement, and but for magnetic metals and some other magnets set the film's thinning and inner displacements and each slab's far face, which DFT holds as they are. r²SCAN+rVV10 in our DFT code (PAW, 480 eV, dipole correction) relaxed up to 6 Å on each side of the interface, and the same atoms of each slab alone, for up to three pairs of endings. The values are those of the pair with the highest work of separation less the cost of its two cuts, which is the potential's less what the bare slabs gain in DFT. Band edges are those of the unstrained bulk crystals in HSE06, plus any spin–orbit shift from r²SCAN in VASP, lined up by the atoms' potentials in each slab's middle, and followed to the interface along any field there.", "check_against_measurements": {"summary": "The barriers were compared with published measurements on 249 pairs, whatever face was measured and with a pair's two barriers related by its measured gap, and were 0.45 eV off for electrons and 0.53 for holes (root mean square), with the largest misses on wide gaps. Their differences between two substrates under one metal beat predicting none, though for electrons only narrowly without the gaps of over 5 eV, but those between two metals on one substrate didn't: they were 0.44 eV off against 0.38, though 70% of those measured at 0.2 eV or more had the right sign. The works were compared with those of 62 pairs, mostly from liquid drops on ceramics or glass and then raised by 28% (the median by which the solid metals' calculated surface energies exceed their liquids' measured surface tensions), and were 0.76 J/m² too high on average, most of all on nitrides, SiC and diamond, and their differences were worse than predicting none (1.04 against 0.54 J/m²). The dipole is unchecked. Where two metals' barriers were calculated to differ by 0.65 eV or more, the measured difference was typically a third of that, so a ranking of metals is the calculation's, and may not hold in real contacts. The 25 electron barriers that were calculated at 0.6 eV or less, with 1.5 eV or more for holes, were 0.5 eV too low on average. About a fifth of the library was added after this comparison: most of its magnets, ordered alloys and semimetals, every crystal of over 24 atoms, and those with Pr, Nd or a noble gas. Eleven electron barriers with those metals, seven of them Cr's, were then 0.77 eV off, or 0.43 without Cr on BN, which was 2.2 eV too low. Three more were stopped unfinished.", "properties": {"electron barrier": {"bar": "missed, with an error in a change of substrate of 0.63 eV, against a bar of 0.40 and 1.31 for predicting no change", "least_change_taken_as_resolved": "0.65 eV"}, "hole barrier": {"bar": "missed, with an error in a change of substrate of 0.80 eV, against a bar of 0.40 and 1.71 for predicting no change", "least_change_taken_as_resolved": "0.8 eV"}}, "failed": {"a barrier's change between two metals on one substrate": "an error of 0.44 eV, against a bar of 0.40 and 0.38 for predicting no change", "work of separation": "an error in a change of 1.04 J/m², against a bar of 0.45 and 0.54 for predicting no change"}}, "known_limit": "Against measurements of liquid metals on crystals with a gap, this method's works of separation did worse than predicting no change. They are those of ideal, clean faces, and can be many times the measured ones, above all on diamond, SiC and nitrides. Our DFT code often warns that a k-mesh, which is shifted off Γ, lacks the crystal's symmetry. For 107 bulk crystals with that warning, the HSE06 gaps were within 0.1 eV of VASP's. Its effect on the slabs is untested.", "warnings": ["Nothing tests how far the two crystals would react in time, or whether this interface could be grown. Other faces, endings or oxygen contents can give very different values."], "caution": "Some of these results are doubtful; see the notes after them.", "substrate": {"formula": "Ba2MgWO6", "space_group": "Fm-3m", "lattice_lengths_A": [8.076, 8.076, 8.076], "face": "(111)", "cells_in_the_ending": 2, "outer_planes_before_relaxing": "Mg, Ba₂O₆ at 1.2 Å, W₂ at 2.3 Å", "on_the_relaxed_bare_face": "each element's outermost atom lies at a depth of 0.0 Å for Mg, 0.6 Å for O, 0.7 Å for Ba and 1.8 Å for W", "hse06_gap_eV": 4.29, "r2scan_rvv10_gap_without_spin_orbit_coupling_eV": 3.31, "spin_orbit_coupling_included": true, "bare_ionisation_energy_eV": 5.01, "bare_electron_affinity_eV": 0.72}, "film": {"formula": "AlTi4N3", "space_group": "P6_3/mmc", "lattice_lengths_A": [2.978, 2.978, 23.392], "face": "(0001)", "cells_in_the_ending": 1, "outer_planes_before_relaxing": "Ti, N at 1.2 Å, Ti at 2.4 Å", "on_the_relaxed_bare_face": "each element's outermost atom lies at a depth of 0.0 Å for Ti, 1.2 Å for N and 9.7 Å for Al", "note": "The lattice lengths are the unstrained crystal's, and the bare levels the strained film's.", "bare_work_function_eV": 4.96}, "fit": "8 cells of AlTi₄N₃(0001) on 2 of Ba₂MgWO₆(111), with [11-20] along [1-10], in 56.5 Å² and 144 atoms; the film is strained by −4.1% and −4.1% in the plane and +2.7% along its normal", "values": {"electron_barrier_eV": 0.25, "hole_barrier_eV": 4.04, "work_of_separation_J_per_m2": 1.49, "shortest_distance_across_A": 2.04, "interface_dipole_eV": 4.0}, "standard_errors": {}, "definitions": {"electron_barrier_eV": "The substrate's conduction edge less the Fermi level.", "hole_barrier_eV": "The Fermi level less the substrate's valence edge.", "work_of_separation_J_per_m2": "The energy to part the interface into two relaxed slabs, with the film still strained.", "shortest_distance_across_A": "The shortest distance between an atom of the substrate and one of the film.", "interface_dipole_eV": "How far joining raises the film's levels against the substrate's, from where a common vacuum level puts them."}, "search": ["the learned potential PET-MAD, with D3's dispersion, relaxed 32 placings of 2 pairs of endings, and has a work of separation of 2.09 J/m² for this one", "Ba₂MgWO₆(111) is made neutral by a partly filled outer plane, and ends, before relaxing and in 2 cells of its face, in Mg, Ba₂O₆ at 1.2 Å, W₂ at 2.3 Å", "AlTi₄N₃ ends, before relaxing and in one cell of its face, in Ti, N at 1.2 Å, Ti at 2.4 Å"], "other_endings": ["in the same DFT with AlTi₄N₃ ending in Al, Ti at 2.2 Å, which ranks 0.85 J/m² behind: electron barrier 0.38 eV, hole barrier 3.91 eV, dipole +2.89 eV and work of separation 0.72 J/m², with a bare work function of 3.99 eV for AlTi₄N₃ and Al–O nearest across (its joined cell's furthest atom, of Al, moved 0.83 Å)"], "bonding": "shortest distance across 2.04 Å (Ti–O, the film's atom first); contacts within 1.17 times their covalent radii and 0.7 Å of both atoms' shortest: Ti–O 10.6 per nm² at 2.04–2.45 Å, Ti–Mg 5.3 per nm² at 2.59 Å, Ti–Ba 3.5 per nm² at 2.66–2.69 Å", "structure": {"cell_A": [[-2.855, 4.945, 0.0], [-8.566, -4.945, 0.0], [0.0, 0.0, 43.2]], "symbols": "Mg Ba Ba O O O O O O W W O O O O O O Ba Ba Mg Mg Ba Ba O O O O O O W W O O O O O O Ba Ba Mg Mg Ba Ba O O O O O O W W O O O O O O Ba Ba Mg Mg Ba Ba O O O O O O W W O O O O O O Ba Ba Mg Al Ti N Ti N Ti N Ti Al Ti N Ti N Ti N Ti Al Ti N Ti N Ti N Ti Al Ti N Ti N Ti N Ti Al Ti N Ti N Ti N Ti Al Ti N Ti N Ti N Ti Al Ti N Ti N Ti N Ti Al Ti N Ti N Ti N Ti", "substrate_atoms": 80, "positions_from_the_learned_potential_A": [[-2.86, -1.65, 7.11], [-11.29, 0.07, 7.76], [-5.85, -0.08, 7.88], [-7.06, -2.51, 7.89], [-8.56, 0.09, 7.89], [-7.22, 2.43, 7.73], [-4.2, 2.42, 7.68], [-2.86, 0.1, 7.68], [-1.51, 2.43, 7.83], [-8.6, 1.63, 8.9], [-2.82, 1.67, 8.85], [-7.16, 0.88, 10.04], [-5.67, -1.7, 10.04], [-9.94, 0.85, 10.06], [-1.5, 0.82, 9.98], [-2.89, 3.23, 9.98], [-4.24, 0.85, 9.96], [-5.73, 3.28, 10.2], [-8.56, -1.64, 10.04], [-11.42, 0.0, 11.25], [-5.71, -0.0, 11.23], [-8.57, 1.65, 12.42], [-2.86, 1.65, 12.42], [-4.22, -0.86, 12.47], [-5.71, 1.72, 12.47], [-1.49, -0.86, 12.47], [-9.93, -0.86, 12.47], [-8.57, -3.22, 12.47], [-7.2, -0.86, 12.47], [-2.86, -1.65, 13.59], [-8.57, -1.65, 13.59], [-4.35, 2.51, 14.7], [-2.86, -0.07, 14.7], [-4.22, -2.44, 14.7], [-7.2, -2.44, 14.7], [-8.57, -0.07, 14.7], [-9.93, -2.44, 14.7], [-11.42, -0.0, 14.75], [-5.71, -0.0, 14.75], [-5.71, -3.3, 15.92], [-2.86, 1.65, 15.92], [-2.86, -1.65, 17.08], [-8.57, -1.65, 17.08], [-1.36, 0.79, 17.13], [-2.86, 3.37, 17.13], [-7.2, -4.16, 17.13], [-7.08, 0.79, 17.13], [-5.71, -1.58, 17.13], [-4.35, 0.79, 17.13], [-11.42, -0.0, 18.25], [-5.71, -0.0, 18.25], [-10.06, -0.79, 19.36], [-8.57, -3.37, 19.36], [-1.36, -0.79, 19.36], [-4.35, -0.79, 19.36], [-5.71, 1.58, 19.36], [-7.08, -0.79, 19.36], [-5.71, -3.3, 19.41], [-2.86, 1.65, 19.41], [-5.69, 3.31, 20.57], [-8.58, -1.66, 20.54], [-0.01, -0.0, 21.77], [-5.7, 0.0, 21.49], [-7.09, -2.5, 21.83], [-8.57, 0.05, 21.83], [-7.2, 2.43, 21.85], [-4.22, 2.44, 21.86], [-2.85, 0.07, 21.86], [-1.47, 2.45, 21.84], [-8.6, 1.62, 22.95], [-2.81, 1.68, 23.0], [-7.3, 0.91, 24.22], [-5.72, -1.82, 24.2], [-7.03, -4.05, 24.22], [-1.54, 0.9, 24.25], [-2.85, 3.17, 24.24], [-4.13, 0.92, 24.22], [-2.81, -1.62, 23.9], [-8.6, -1.67, 23.92], [-5.72, 0.0, 24.4], [-1.43, -0.83, 36.09], [-2.86, 3.3, 33.83], [-4.28, 2.47, 32.63], [-1.43, -0.82, 31.4], [-2.85, 3.3, 30.12], [-4.25, 2.47, 28.84], [-1.42, -0.82, 27.6], [-2.85, 3.32, 26.23], [-5.72, 1.65, 36.09], [-4.28, 0.82, 33.83], [-5.71, 0.0, 32.63], [-5.71, 1.65, 31.4], [-4.28, 0.83, 30.12], [-5.71, 0.0, 28.84], [-5.71, 1.64, 27.65], [-4.26, 0.84, 26.38], [-2.86, 1.65, 36.09], [-1.43, 0.82, 33.83], [-2.86, 0.0, 32.63], [-2.86, 1.65, 31.4], [-1.42, 0.83, 30.12], [-2.85, 0.04, 28.84], [-2.83, 1.66, 27.53], [-1.41, 0.82, 26.23], [-4.29, -0.83, 36.09], [-2.86, -1.65, 33.83], [-4.28, -2.47, 32.63], [-4.28, -0.82, 31.4], [-2.85, -1.64, 30.1], [-4.31, -2.48, 28.85], [-4.29, -0.82, 27.64], [-2.86, -1.65, 26.58], [-5.72, -3.3, 36.09], [-7.14, 0.82, 33.83], [-8.57, 0.0, 32.63], [-5.71, -3.29, 31.4], [-7.14, 0.82, 30.12], [-8.58, 0.03, 28.84], [-5.73, -3.31, 27.58], [-7.17, 0.83, 26.38], [-10.0, -0.83, 36.09], [-8.57, -1.65, 33.83], [-1.43, 2.47, 32.63], [-9.99, -0.82, 31.4], [-8.57, -1.65, 30.11], [-1.46, 2.46, 28.82], [-10.0, -0.82, 27.6], [-8.56, -1.65, 26.58], [-7.14, -0.83, 36.09], [-5.71, -1.65, 33.83], [-7.14, -2.47, 32.63], [-7.14, -0.82, 31.4], [-5.71, -1.65, 30.12], [-7.12, -2.49, 28.84], [-7.14, -0.82, 27.65], [-5.72, -1.67, 26.38], [-8.57, -3.3, 36.09], [-7.14, -4.12, 33.83], [-0.0, 0.0, 32.63], [-8.57, -3.29, 31.4], [-7.14, -4.12, 30.12], [-0.0, 0.0, 28.79], [-8.57, -3.31, 27.6], [-7.16, -4.13, 26.21]], "relaxed_positions_A": [[-2.86, -1.65, 7.11], [-11.29, 0.07, 7.76], [-5.85, -0.08, 7.88], [-7.06, -2.51, 7.89], [-8.56, 0.09, 7.89], [-7.22, 2.43, 7.73], [-4.2, 2.42, 7.68], [-2.86, 0.1, 7.68], [-1.51, 2.43, 7.83], [-8.6, 1.63, 8.9], [-2.82, 1.67, 8.85], [-7.16, 0.88, 10.04], [-5.67, -1.7, 10.04], [-9.94, 0.85, 10.06], [-1.5, 0.82, 9.98], [-2.89, 3.23, 9.98], [-4.24, 0.85, 9.96], [-5.73, 3.28, 10.2], [-8.56, -1.64, 10.04], [-11.42, 0.0, 11.25], [-5.71, -0.0, 11.23], [-8.57, 1.65, 12.42], [-2.86, 1.65, 12.42], [-4.22, -0.86, 12.47], [-5.71, 1.72, 12.47], [-1.49, -0.86, 12.47], [-9.93, -0.86, 12.47], [-8.57, -3.22, 12.47], [-7.2, -0.86, 12.47], [-2.86, -1.65, 13.59], [-8.57, -1.65, 13.59], [-4.35, 2.51, 14.7], [-2.86, -0.07, 14.7], [-4.22, -2.44, 14.7], [-7.2, -2.44, 14.7], [-8.57, -0.07, 14.7], [-9.93, -2.44, 14.7], [-11.42, 0.0, 14.75], [-5.71, 0.0, 14.75], [-5.71, -3.3, 15.92], [-2.86, 1.65, 15.92], [-2.86, -1.65, 17.08], [-8.57, -1.65, 17.08], [-1.36, 0.79, 17.13], [-2.86, 3.37, 17.13], [-7.2, -4.16, 17.13], [-7.08, 0.79, 17.13], [-5.71, -1.58, 17.13], [-4.35, 0.79, 17.13], [-11.42, 0.0, 18.25], [-5.71, 0.0, 18.25], [-10.06, -0.79, 19.36], [-8.57, -3.37, 19.36], [-1.36, -0.79, 19.36], [-4.35, -0.79, 19.36], [-5.71, 1.58, 19.36], [-7.08, -0.79, 19.36], [-5.71, -3.3, 19.41], [-2.86, 1.65, 19.41], [-5.69, 3.31, 20.6], [-8.59, -1.66, 20.57], [-0.03, -0.01, 21.83], [-5.69, 0.01, 21.57], [-7.11, -2.53, 21.78], [-8.6, 0.05, 21.78], [-7.22, 2.42, 21.78], [-4.21, 2.45, 21.84], [-2.84, 0.08, 21.84], [-1.48, 2.44, 21.83], [-8.62, 1.62, 22.92], [-2.81, 1.68, 23.01], [-7.25, 0.9, 24.06], [-5.7, -1.78, 24.06], [-6.99, -4.04, 24.22], [-1.54, 0.9, 24.25], [-2.84, 3.17, 24.25], [-4.16, 0.9, 24.16], [-2.82, -1.63, 23.91], [-8.6, -1.67, 23.93], [-5.72, -0.01, 24.51], [-1.42, -0.82, 36.13], [-2.85, 3.3, 33.87], [-4.27, 2.48, 32.67], [-1.42, -0.82, 31.44], [-2.84, 3.31, 30.16], [-4.26, 2.48, 28.87], [-1.4, -0.81, 27.62], [-2.85, 3.33, 26.29], [-5.71, 1.65, 36.13], [-4.27, 0.83, 33.87], [-5.7, 0.01, 32.67], [-5.7, 1.66, 31.44], [-4.27, 0.83, 30.17], [-5.7, 0.01, 28.9], [-5.7, 1.63, 27.69], [-4.26, 0.84, 26.47], [-2.85, 1.65, 36.13], [-1.42, 0.83, 33.87], [-2.85, 0.01, 32.67], [-2.85, 1.66, 31.44], [-1.41, 0.83, 30.16], [-2.84, 0.02, 28.87], [-2.82, 1.67, 27.57], [-1.39, 0.82, 26.29], [-4.28, -0.82, 36.13], [-2.85, -1.64, 33.87], [-4.27, -2.47, 32.67], [-4.27, -0.82, 31.44], [-2.84, -1.64, 30.16], [-4.28, -2.47, 28.91], [-4.29, -0.81, 27.69], [-2.87, -1.65, 26.6], [-5.71, -3.29, 36.13], [-7.13, 0.83, 33.87], [-8.56, 0.01, 32.67], [-5.7, -3.29, 31.44], [-7.14, 0.83, 30.18], [-8.57, 0.02, 28.88], [-5.73, -3.31, 27.63], [-7.16, 0.83, 26.5], [-9.99, -0.82, 36.13], [-8.56, -1.64, 33.87], [-1.42, 2.48, 32.67], [-9.98, -0.82, 31.44], [-8.56, -1.65, 30.16], [-1.45, 2.46, 28.84], [-10.01, -0.81, 27.63], [-8.54, -1.63, 26.6], [-7.13, -0.82, 36.13], [-5.7, -1.64, 33.87], [-7.13, -2.47, 32.67], [-7.13, -0.82, 31.44], [-5.71, -1.64, 30.18], [-7.12, -2.49, 28.88], [-7.12, -0.81, 27.7], [-5.72, -1.66, 26.5], [-8.56, -3.29, 36.13], [-7.13, -4.12, 33.87], [0.01, 0.01, 32.67], [-8.56, -3.29, 31.44], [-7.14, -4.12, 30.17], [0.0, 0.0, 28.83], [-8.56, -3.31, 27.63], [-7.15, -4.13, 26.28]], "largest_force_eV_per_A": 0.075}, "notes_on_the_results": {"warnings": ["Ba₂MgWO₆'s bare levels, and so the dipole, are those of its partly filled plane, and may be far from a real surface's. So may the line-up, where the crystals hardly bond."]}, "run_times": ["structure search with the learned potential PET-MAD and D3 (144 atoms): 393 s on 16 vCPUs (AMD EPYC).", "r²SCAN+rVV10 potentials and edges of a bulk crystal in our DFT code (10 atoms): 14 s on 16 vCPUs (AMD EPYC).", "HSE06 band edges of a bulk crystal in our DFT code (10 atoms): 14 s on 16 vCPUs (AMD EPYC).", "r²SCAN+rVV10 relaxation of a slab in our DFT code, 5 runs (64 to 144 atoms): 52 to 792 s each on 16 vCPUs (Intel Xeon).", "r²SCAN+rVV10 single point of a slab in our DFT code, 5 runs (64 to 144 atoms): 76 to 718 s each on 16 vCPUs (Intel Xeon)."]}